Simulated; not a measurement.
{"series": "The ideal strength of WC-type crystals in biaxial tension in (1 1 -2 0)", "what_changes": "the crystal", "about": "These values are gathered from the members' own records, and the series may have further members that aren't given here. A pair of members is compared in the methods that have both. The methods disagree on it if two put it in opposite orders, each by more than any stated margin, and it's otherwise too close to tell if one is within that margin. Signs are counted likewise. A percentage is null where the mean size is within the margin. Agreement between methods doesn't show that they're right.", "quantities": [{"quantity": "the peak stress, in GPa", "methods_and_checks": ["The ideal strength is the first peak of the true stress against the engineering strain, along a path that keeps the cell's periodicity and the symmetry that the load leaves. It is an upper bound for a crystal with no defects, and real ones usually fail far below it. Each functional followed its own path in VASP 6.6.1 (a patched build). Values of this sort haven't been checked against measurements."], "members": [{"member": "WC-type TaN", "r2SCAN": 53.6, "PBEsol": 54.3, "RPBE": 46.5}, {"member": "WC-type WC", "note": "In r²SCAN the path becomes unstable at very roughly 10.2% strain and 62.8 GPa, which is 91% of its highest stress, by a long elastic wave that runs along about (0, -1, 0) in x, y and z and moves the atoms along (-1, 0, 0). The tests place it only between 62.3 and 66.9 GPa. Beyond that the crystal would leave this path. It may fail there, or turn into a less symmetric form that carries more, which wasn't followed.", "r2SCAN": 69.0, "PBEsol": 69.8, "RPBE": 62.3}], "agreement": {"margin": 0.2, "all methods": {"on_each_member's_sign": {"agree": 2, "disagree": 0}, "on_each_pair's_order": {"agree": 1, "disagree": 0}}, "PBEsol against r2SCAN": {"on_each_member's_sign": {"agree": 2, "disagree": 0}, "on_each_pair's_order": {"agree": 1, "disagree": 0}, "mean_difference": 0.75, "mean_absolute_difference_as_percent_of_the_mean_size": 1.2, "mean_absolute_difference_in_changes_between_members_as_percent_of_their_mean_size": 0.6}, "RPBE against r2SCAN": {"on_each_member's_sign": {"agree": 2, "disagree": 0}, "on_each_pair's_order": {"agree": 1, "disagree": 0}, "mean_difference": -6.9, "mean_absolute_difference_as_percent_of_the_mean_size": 11.3, "mean_absolute_difference_in_changes_between_members_as_percent_of_their_mean_size": 2.6}}}, {"quantity": "the strain at the peak, in per cent", "methods_and_checks": ["The ideal strength is the first peak of the true stress against the engineering strain, along a path that keeps the cell's periodicity and the symmetry that the load leaves. It is an upper bound for a crystal with no defects, and real ones usually fail far below it. Each functional followed its own path in VASP 6.6.1 (a patched build). Values of this sort haven't been checked against measurements."], "members": [{"member": "WC-type TaN", "r2SCAN": 12.0, "PBEsol": 12.0, "RPBE": 12.0}, {"member": "WC-type WC", "note": "In r²SCAN the path becomes unstable at very roughly 10.2% strain and 62.8 GPa, which is 91% of its highest stress, by a long elastic wave that runs along about (0, -1, 0) in x, y and z and moves the atoms along (-1, 0, 0). The tests place it only between 62.3 and 66.9 GPa. Beyond that the crystal would leave this path. It may fail there, or turn into a less symmetric form that carries more, which wasn't followed.", "r2SCAN": 14.0, "PBEsol": 14.0, "RPBE": 14.0}], "agreement": {"margin": 2.0, "all methods": {"on_each_member's_sign": {"agree": 2, "disagree": 0}, "on_each_pair's_order": {"agree": 0, "disagree": 0, "too_close_to_tell": 1}}, "PBEsol against r2SCAN": {"on_each_member's_sign": {"agree": 2, "disagree": 0}, "on_each_pair's_order": {"agree": 0, "disagree": 0, "too_close_to_tell": 1}, "mean_difference": 0.0, "mean_absolute_difference_as_percent_of_the_mean_size": 0.0, "mean_absolute_difference_in_changes_between_members_as_percent_of_their_mean_size": null}, "RPBE against r2SCAN": {"on_each_member's_sign": {"agree": 2, "disagree": 0}, "on_each_pair's_order": {"agree": 0, "disagree": 0, "too_close_to_tell": 1}, "mean_difference": 0.0, "mean_absolute_difference_as_percent_of_the_mean_size": 0.0, "mean_absolute_difference_in_changes_between_members_as_percent_of_their_mean_size": null}}}]}